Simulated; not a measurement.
{"film": "amorphous InGaZnO₄", "defect": "two H in an oxygen vacancy", "series": "Pairs of H in oxygen vacancies in amorphous InGaZnO₄, from site to site", "method": "Plane-wave PAW DFT in our DFT code, at the one k-point (¼, ¼, ¼) and at the film's own fixed lattice. r²SCAN found the structures, with the middle of a smooth cutoff at 330 eV in the searches and then at 540 eV. HSE06, DD-PBE0 and HISS are single points at those structures, at 510 eV. DD-PBE0 has 1/ε∞ = 0.276 of exact exchange, by the film's calculated ε∞, and HISS is a double range-separated hybrid. An even number of electrons was relaxed without spin, and then tested for a lower magnetic state in r²SCAN, but in the hybrids only at saddles with a narrow gap. \"HSE06, relaxed\" is no single point, but has each structure converged again in HSE06. At each charge DFT relaxed starting structures about the site, and for a full shell that stayed there a learned potential proposed more. The lowest form at the site was taken, which needn't be the lowest in the cell. Where hops were searched, it then settled, step by step, into any lower minimum that it reaches with its electrons kept, either over less than 0.2 eV or, if that minimum is no hop away, by a way no higher than its lowest hop. Values are for the settled form unless they say otherwise. At charge 0 only forms with both H on metals were searched, and others may lie lower. At +2, which was searched less widely, the pair is H₂, or one H on metal with a hydroxyl near it. A hop moves an O or H by over 1.5 Å to another site, or changes what an H is bonded to. It keeps any trapped electrons at every minimum and saddle on its way, and in r²SCAN has a barrier back of at least 0.15 eV. Its barrier is r²SCAN's highest saddle over the start, with no zero-point energy or correction for images. Where it has several, those within 0.1 eV of that one were tested too, and some lower ones, as where its prefactor is large. Its rate adds the waiting time over any of them that lengthens the wait by a quarter or more in some method. An untested one may still be the slowest. A rate is along that one way, and counts no time in any minimum but the start. A hop's end may fall further. A single hop may be undone, so these aren't the activation energies of diffusion. Climbing-image nudged elastic bands (NEBs) ran towards the likeliest neighbouring minima. A saddle was sought at each hump, and any that converged was relaxed down both sides, until saddles, or NEBs with no hump, joined the two ends, or a few rounds had run. The lowest hops found are given, with each sort of end in turn. Rates are from harmonic transition-state theory with quantum modes and no thermal expansion, times Skodje and Truhlar's tunnelling factor for a parabolic barrier. A prefactor is one saddle's rate divided by exp(−barrier/kT), so it includes the zero-point energy, which the barrier leaves out. Every method's rate has r²SCAN's prefactor, in which any other mode within 15 cm⁻¹ of zero counts as 15. The modes are the whole cell's, at the lower cutoff. Structures and charges are r²SCAN's. In, Ga and Zn count as bonded to O within 2.65, 2.35 and 2.5 Å, and to H within 2.45, 2.2 and 2.25. A bond to O is broken or made if it passes that by 0.15 Å on both sides. Coordinates are in Å from the O, the vacant site, the H or the middle of two H.", "film's_making": "The film is modelled by 8 cubic, periodic and stoichiometric cells of 168 atoms, with no surface and no hydrogen of their own. A learned potential cooled each from a melt, at 10 K/ps from 1,900 to 700 K, at no pressure. r²SCAN relaxed the cells to zero pressure, though a cube keeps a shear stress of about 1 GPa, and aged them: it put a vacancy (neutral, and +2) or a proton at each O, or a hydride beside each metal atom, relaxed, undid that and relaxed again, and kept any form that was over 0.04 eV lower with no O–O or metal–metal bond. A wider search can still find lower ones. A sputtered or ALD film isn't made so, and its structure may differ.", "known_errors": "At 34 sites r²SCAN's search was repeated with twice the effort and another seed. Of their 50 lowest barriers, 37 stayed within 0.05 eV. The rest moved by a median of 24%, and three several-fold, mostly as the defect began in another form. At the full cutoff and with opposite finite differences, 12 hops' r²SCAN prefactors moved by 0.08 of a decade (root mean square; 20%), but the harmonic approximation itself wasn't tested. Converged again in cells eight times as large, in r²SCAN at the lower cutoff, 61 barriers moved by 0.10 eV (root mean square; 12% of their mean), and most where the defect rearranges the film widely. Nine more had saddles whose filled level lay over r²SCAN's conduction edge or within 0.3 eV of it, and at least four of those ionised. Even with their electrons kept at the defect, the nine fell by 25% on average (17% in HSE06 at those structures), and two by over 75%. At the same structures, 31 r²SCAN barriers differed in VASP by 0.05 eV (root mean square; 6%). Against the RPA at the same structures, 36 barriers of defects with H were on average 12% lower in r²SCAN, and 7 to 8% in HSE06 and DD-PBE0, while HISS's scattered by 12%. For 24 of bare vacancies, the root mean square difference was 5% in HSE06 and DD-PBE0, 10% in r²SCAN and 14% in HISS.", "lab_check": "We found no measured barrier or rate that is known to be this defect's, so these values are unchecked. Models of films' anneals and transistors' drift that were built on like calculations have missed their tests against measurements.", "cell": {"atoms": "In24 Ga24 Zn24 O96", "side_Å": 12.93, "film's_density_g/cm³": 5.84}, "site": "cell 2, site 136 (GaZn2), an O that was chosen at random, apart from its cell's others", "charges": [{"charge": "0", "start": {"vacant_O_site_in_the_perfect_film": {"its_metals_(and_how_many_O_each_has)": "Ga at 1.83 Å (4 O), Zn at 1.93 Å (4 O), Zn at 1.96 Å (4 O)", "Bader_charge_e": -1.29, "electron's_potential_energy_over_the_mean_at_O_eV": 0.13}, "hydrogen_is": "two H on metals", "hydrogen": [{"nearest_O_Å": 2.684, "its_metals": "Zn at 1.63 Å (2 O), Zn at 1.65 Å (4 O)", "other_H_Å": 2.636, "Bader_charge_e": -0.43}, {"nearest_O_Å": 2.845, "its_metals": "Zn at 1.69 Å (3 O), Zn at 1.70 Å (2 O)", "other_H_Å": 2.636, "Bader_charge_e": -0.42}]}, "search": "121 relaxations at neighbouring places, 32 NEBs and 29 saddles", "hops": [{"hop": "H moves among the metals", "saddles_on_the_way": 1, "H_moves_Å": [2.1, 1.98], "film's_change": {"furthest_move": "Zn by 1.01 Å", "move_over_0.5_Å": "2 Zn", "bonds_made": "1 Zn–O"}, "saddle": {"its_unstable_mode_moves_most": "H", "hydrogen": [{"nearest_O_Å": 2.68, "its_metals": "Zn at 1.63 Å (2 O), Zn at 2.07 Å (4 O)", "other_H_Å": 2.683, "Bader_charge_e": -0.44}, {"nearest_O_Å": 3.005, "its_metals": "Zn at 1.60 Å (2 O), Zn at 2.21 Å (4 O)", "other_H_Å": 2.683, "Bader_charge_e": -0.41}], "atoms_within_3.5_Å_of_the_moving_H_xyz": "H 0.00 0.00 0.00; Zn 1.44 0.16 -0.75; Zn -0.52 1.81 -0.86; O -2.43 1.12 0.08; H 1.59 1.57 -1.49; O 1.08 -1.40 -2.07; O 0.30 -2.44 1.31; O -0.21 2.64 0.91; O -1.44 -0.08 2.43; O -1.50 0.60 -2.43; Ga -1.55 1.70 1.80; O 2.79 -0.74 0.55; In 0.17 -2.90 -0.75; Ga 1.78 -1.52 1.90; O -1.65 -2.09 -1.63; In -2.98 -0.52 -1.11; Zn -0.66 -0.97 -3.07", "imaginary_wavenumber_cm⁻¹": 177}, "end": {"hydrogen_is": "two H on metals", "hydrogen": [{"nearest_O_Å": 2.447, "its_metals": "Zn at 1.67 Å (2 O), Ga at 1.85 Å (4 O)", "other_H_Å": 2.779, "Bader_charge_e": -0.45}, {"nearest_O_Å": 2.864, "its_metals": "Zn at 1.63 Å (2 O), Zn at 1.79 Å (4 O)", "other_H_Å": 2.779, "Bader_charge_e": -0.4}]}, "end_over_the_start_eV": {"r²SCAN": 0.42, "HSE06": 0.43, "DD-PBE0": 0.43, "HISS": 0.5}, "barrier_eV": {"r²SCAN": 0.6, "HSE06": 0.59, "DD-PBE0": 0.59, "HISS": 0.58}, "barrier's_range_across_methods": {"eV": 0.02, "percent_of_their_mean": 3}, "zero-point_change_eV": -0.02, "rates": {"100 °C": {"prefactor_THz": 20.0, "log10_of_the_rate_per_second": {"r²SCAN": 5.3, "HSE06": 5.3, "DD-PBE0": 5.4, "HISS": 5.5}, "range_in_decades": 0.2, "H's_rate_over_D's": 1.3}, "250 °C": {"prefactor_THz": 19.0, "log10_of_the_rate_per_second": {"r²SCAN": 7.5, "HSE06": 7.6, "DD-PBE0": 7.6, "HISS": 7.7}, "range_in_decades": 0.2, "H's_rate_over_D's": 1.3}, "400 °C": {"prefactor_THz": 18.0, "log10_of_the_rate_per_second": {"r²SCAN": 8.8, "HSE06": 8.8, "DD-PBE0": 8.9, "HISS": 8.9}, "range_in_decades": 0.1, "H's_rate_over_D's": 1.2}}}, {"hop": "H moves among the metals", "saddles_on_the_way": 1, "H_moves_Å": [2.92, 0.26], "film's_change": {"furthest_move": "Zn by 1.32 Å", "move_over_0.5_Å": "2 Zn and 1 O", "bonds_broken": "4 Zn–O", "bonds_made": "3 Zn–O"}, "saddle": {"its_unstable_mode_moves_most": "H", "hydrogen": [{"nearest_O_Å": 2.469, "its_metals": "Zn at 1.70 Å (2 O), Zn at 2.09 Å (4 O)", "other_H_Å": 2.645, "Bader_charge_e": -0.45}, {"nearest_O_Å": 2.822, "its_metals": "Zn at 1.71 Å (3 O), Zn at 1.72 Å (2 O)", "other_H_Å": 2.645, "Bader_charge_e": -0.42}], "atoms_within_3.5_Å_of_the_moving_H_xyz": "H 0.00 0.00 0.00; Zn 0.20 -0.89 -1.43; Zn 1.78 -0.64 0.89; O 0.92 -2.29 -0.07; Zn -0.72 2.22 0.88; H 0.88 0.29 -2.48; O -2.33 1.34 0.25; O 2.75 0.64 -0.18; O 0.26 2.87 -0.76; Ga 2.01 2.35 -0.32; Ga -0.19 -2.91 1.28; O 1.24 2.44 1.63; Zn -3.01 0.86 -1.46", "imaginary_wavenumber_cm⁻¹": 97}, "end": {"hydrogen_is": "two H on metals", "hydrogen": [{"nearest_O_Å": 2.691, "its_metals": "Zn at 1.63 Å (3 O), Zn at 1.76 Å (3 O)", "other_H_Å": 3.599, "Bader_charge_e": -0.44}, {"nearest_O_Å": 2.733, "its_metals": "Zn at 1.63 Å (3 O), Zn at 1.76 Å (3 O)", "other_H_Å": 3.599, "Bader_charge_e": -0.4}]}, "end_over_the_start_eV": {"r²SCAN": 0.16, "HSE06": 0.16, "DD-PBE0": 0.15, "HISS": 0.2}, "barrier_eV": {"r²SCAN": 0.82, "HSE06": 0.85, "DD-PBE0": 0.87, "HISS": 1.02}, "barrier's_range_across_methods": {"eV": 0.2, "percent_of_their_mean": 23}, "zero-point_change_eV": -0.07, "rates": {"100 °C": {"prefactor_THz": 45.0, "log10_of_the_rate_per_second": {"r²SCAN": 2.6, "HSE06": 2.2, "DD-PBE0": 1.9, "HISS": -0.1}, "range_in_decades": 2.7, "H's_rate_over_D's": 1.4}, "250 °C": {"prefactor_THz": 29.0, "log10_of_the_rate_per_second": {"r²SCAN": 5.6, "HSE06": 5.3, "DD-PBE0": 5.1, "HISS": 3.6}, "range_in_decades": 2.0, "H's_rate_over_D's": 1.2}, "400 °C": {"prefactor_THz": 24.0, "log10_of_the_rate_per_second": {"r²SCAN": 7.2, "HSE06": 7.0, "DD-PBE0": 6.9, "HISS": 5.7}, "range_in_decades": 1.5, "H's_rate_over_D's": 1.2}}}, {"hop": "from two H on metals to H₂", "saddles_on_the_way": 1, "H_moves_Å": [3.03, 2.91], "film's_change": {"furthest_move": "Zn by 1.00 Å", "move_over_0.5_Å": "2 Zn", "bonds_made": "1 Zn–O"}, "saddle": {"its_unstable_mode_moves_most": "H", "hydrogen": [{"nearest_O_Å": 2.939, "its_metals": "Zn at 1.68 Å (2 O)", "other_H_Å": 1.135, "Bader_charge_e": -0.09}, {"nearest_O_Å": 2.815, "its_metals": "Zn at 1.69 Å (4 O)", "other_H_Å": 1.135, "Bader_charge_e": -0.27}], "atoms_within_3.5_Å_of_the_moving_H_xyz": "H 0.00 0.00 0.00; H 0.78 0.65 -0.51; Zn -0.39 -1.49 0.66; Zn 2.13 1.32 -1.27; Zn -2.87 0.17 0.61; O 0.17 2.51 1.52; Ga 1.88 1.86 1.80; O 2.65 0.18 1.87; O 0.66 -2.41 2.17; O -1.08 -3.10 -0.43; O 1.36 -2.29 -2.08; O -2.37 0.72 2.37", "imaginary_wavenumber_cm⁻¹": 689}, "end": {"hydrogen_is": "H₂", "hydrogen": [{"nearest_O_Å": 2.873, "other_H_Å": 0.746, "Bader_charge_e": -0.05}, {"nearest_O_Å": 2.431, "other_H_Å": 0.746, "Bader_charge_e": 0.03}], "trapped_electrons": {"of_the_highest_filled_level": "Zn with 2 O has 31% (and gains 0.77 e), Zn with 3 O has 18% (and gains 0.38 e)", "closest_of_those_metals": "Zn–Zn at 2.44 Å, against 3.21 in the perfect film"}}, "end_over_the_start_eV": {"r²SCAN": 0.54, "HSE06": 0.52, "DD-PBE0": 0.55, "HISS": 0.62}, "barrier_eV": {"r²SCAN": 1.35, "HSE06": 1.43, "DD-PBE0": 1.5, "HISS": 1.64}, "barrier's_range_across_methods": {"eV": 0.29, "percent_of_their_mean": 20}, "zero-point_change_eV": -0.11, "rates": {"100 °C": {"prefactor_THz": 61000.0, "log10_of_the_rate_per_second": {"HSE06": -2.6, "DD-PBE0": -3.4, "HISS": -5.4}, "range_in_decades": 2.8, "H's_rate_over_D's": 2.7}, "250 °C": {"prefactor_THz": 31000.0, "log10_of_the_rate_per_second": {"HSE06": 2.7, "DD-PBE0": 2.1, "HISS": 0.7}, "range_in_decades": 2.0, "H's_rate_over_D's": 2.0}, "400 °C": {"prefactor_THz": 22000.0, "log10_of_the_rate_per_second": {"HSE06": 5.6, "DD-PBE0": 5.1, "HISS": 4.1}, "range_in_decades": 1.6, "H's_rate_over_D's": 1.8}}, "notes": ["At the saddle, in r²SCAN, the highest filled level lies over the conduction edge or within 0.3 eV of it, so in a larger cell the band may take its electrons.", "At the end, in r²SCAN, the highest filled level lies over the conduction edge or within 0.3 eV of it, so in a larger cell the band may take its electrons.", "Its prefactor is unusually large, as the modes are much softer at the saddle. The harmonic rate may be too high."]}], "notes": ["At the start, relaxing in HSE06 led to another structure, with a move of 0.7 Å, so that has no value."]}], "note_on_the_runs": "A run of rough relaxations has up to four, with the time of all and the steps of the longest.", "run_times": ["rough r²SCAN relaxations of a search, in our DFT code, 32 runs (169 atoms): 206 to 805 s each on 8 vCPUs (AMD EPYC).", "rough r²SCAN bands, with their saddles and descents, in our DFT code, 32 runs (169 atoms): 75 to 3,262 s each on 8 vCPUs (AMD EPYC).", "r²SCAN saddle search and single point, in our DFT code, 3 runs (169 atoms): 276 to 298 s each on 8 vCPUs (AMD EPYC).", "single points in HSE06, DD-PBE0, HISS, with the search for lower states, in our DFT code, 6 runs (169 atoms): 37 to 140 s each on one H200.", "HSE06 saddle search and single point, in our DFT code, 3 runs (169 atoms): 31 to 35 s each on one H200.", "r²SCAN relaxation and single point, in our DFT code, 3 runs (169 atoms): 168 to 265 s each on 8 vCPUs (AMD EPYC).", "HSE06 relaxation and single point, in our DFT code, 3 runs (169 atoms): 20 to 29 s each on one H200.", "the whole cell's rough r²SCAN force constants, by finite differences, in our DFT code, 4 runs (169 atoms): 176 to 228 s each on one H200."]}